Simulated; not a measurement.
{"material": "R-3c Ga₂O₃(01-12) on Pnma LaCrO₃(110)", "family": "junctions of semiconductors and insulators", "design": {"substrate": "LaCrO3", "film": "Ga2O3 R-3c", "fit": 1}, "method": "One abrupt interface between two stoichiometric slabs in vacuum, at 0 K, with the film strained to the substrate. Indices are on the axes of each space group's standard setting. Each crystal was relaxed beforehand in r²SCAN+rVV10 in VASP. The learned potential PET-MAD ranked its faces and endings, and with D3 chose the arrangement, and but for magnetic metals and some other magnets set the film's thinning and inner displacements and each slab's far face, which DFT holds as they are. r²SCAN+rVV10 in our DFT code (PAW, 480 eV, dipole correction) relaxed up to 6 Å on each side of the interface, and the same atoms of each slab alone, for up to three pairs of endings. The values are those of the pair with the highest work of separation less the cost of its two cuts, which is the potential's less what the bare slabs gain in DFT. Band edges are those of the unstrained bulk crystals in HSE06, plus any spin–orbit shift from r²SCAN in VASP, lined up by the atoms' potentials in each slab's middle, and followed to the interface along any field there.", "check_against_measurements": {"summary": "The valence offsets were compared with published measurements on 103 pairs, whatever face was measured, and the conduction offsets on 40, many of them derived from measured gaps. They were 0.91 and 0.93 eV off (root mean square). Half of the valence offsets were within 0.38 eV, but 19 missed by over 1 eV, and the worst by 3.9 eV. Sorted afterwards, those with a face that is said to be made neutral by a partly filled plane, or with a warning of a field, did no better than predicting no change, and those with a gap of over 6 eV were about 1.2 eV off. The work and the dipole are unchecked. About a fifth of the library was added after this comparison: most of its magnets, ordered alloys and semimetals, every crystal of over 24 atoms, and those with Pr, Nd or a noble gas.", "properties": {"valence offset": {"bar": "missed, with a mean error in a change of 0.92 eV, against a bar of 0.35 and 1.76 for predicting no change", "least_change_taken_as_resolved": "0.95 eV"}, "conduction offset": {"bar": "missed, with a mean error in a change of 0.70 eV, against a bar of 0.35 and 1.42 for predicting no change", "least_change_taken_as_resolved": "0.95 eV"}}}, "known_limit": "Our DFT code often warns that a k-mesh, which is shifted off Γ, lacks the crystal's symmetry. For 107 bulk crystals with that warning, the HSE06 gaps were within 0.1 eV of VASP's. Its effect on the slabs is untested.", "warnings": ["HSE06 can miss a magnet's gap by over 1 eV. It makes those of iron(III)'s and chromium(III)'s oxides too wide, and those of manganese(II)'s compounds too narrow.", "Nothing tests how far the two crystals would react in time, or whether this interface could be grown. Other faces, endings or oxygen contents can give very different values."], "caution": "Some of these results are doubtful; see the notes after them.", "substrate": {"formula": "LaCrO3", "space_group": "Pnma", "lattice_lengths_A": [5.47, 7.74, 5.513], "face": "(110)", "cells_in_the_ending": 1, "outer_planes_before_relaxing": "LaO, O₂ at 0.3 Å, Cr₂ at 1.4 Å, LaO₃ at 2.4 Å (the cut goes through a plane of LaO₃, and leaves it partly filled, with LaO)", "on_the_relaxed_bare_face": "each element's outermost atom lies at a depth of 0.0 Å for O, 0.0 Å for La and 1.1 Å for Cr", "space_group_note": "The group is that without the spins. The cell was relaxed in a magnetic order of lower symmetry.", "hse06_gap_eV": 4.41, "r2scan_rvv10_gap_without_spin_orbit_coupling_eV": 2.45, "spin_orbit_coupling_included": false, "bare_ionisation_energy_eV": 5.72, "bare_electron_affinity_eV": 1.31}, "film": {"formula": "Ga2O3", "space_group": "R-3c", "lattice_lengths_A": [4.985, 4.985, 13.421], "face": "(01-12)", "cells_in_the_ending": 1, "outer_planes_before_relaxing": "O₂, Ga₂ at 0.3 Å, O₂ at 1.1 Å, Ga₂ at 1.9 Å", "on_the_relaxed_bare_face": "each element's outermost atom lies at a depth of 0.0 Å for O and 0.4 Å for Ga", "note": "The lattice lengths are the unstrained crystal's, and the bare levels the strained film's.", "hse06_gap_eV": 4.63, "r2scan_rvv10_gap_without_spin_orbit_coupling_eV": 3.53, "spin_orbit_coupling_included": true, "bare_ionisation_energy_eV": 8.13, "bare_electron_affinity_eV": 3.49}, "fit": "2 cells of Ga₂O₃(01-12) on 1 of LaCrO₃(110), with [01-1-1] along [001], in 52.2 Å² and 190 atoms; the film is strained by +3.6% and −5.0% in the plane and +1.4% along its normal", "values": {"valence_offset_eV": -1.35, "conduction_offset_eV": -1.12, "work_of_separation_J_per_m2": 2.08, "shortest_distance_across_A": 1.87, "interface_dipole_eV": 1.05, "alignment": "staggered (type II), with the lower conduction edge in Ga₂O₃ and the higher valence edge in LaCrO₃"}, "standard_errors": {"work_of_separation_J_per_m2": 0.02, "valence_offset_eV": 0.02, "conduction_offset_eV": 0.02}, "definitions": {"valence_offset_eV": "The film's valence edge less the substrate's.", "conduction_offset_eV": "The film's conduction edge less the substrate's.", "work_of_separation_J_per_m2": "The energy to part the interface into two relaxed slabs, with the film still strained.", "shortest_distance_across_A": "The shortest distance between an atom of the substrate and one of the film.", "interface_dipole_eV": "How far joining raises the film's levels against the substrate's, from where a common vacuum level puts them.", "standard_errors": "Rough allowances for tied endings, a field in a slab, charge in r²SCAN's bands or a semimetal's gap on the k-mesh. They aren't statistical, and leave out the method's own error."}, "search": ["the learned potential PET-MAD, with D3's dispersion, relaxed 48 placings of 3 pairs of endings, and has a work of separation of 1.93 J/m² for this one", "LaCrO₃ ends, before relaxing and in one cell of its face, in LaO, O₂ at 0.3 Å, Cr₂ at 1.4 Å, LaO₃ at 2.4 Å (the cut goes through a plane of LaO₃, and leaves it partly filled, with LaO)", "Ga₂O₃ ends, before relaxing and in one cell of its face, in O₂, Ga₂ at 0.3 Å, O₂ at 1.1 Å, Ga₂ at 1.9 Å", "the potential has no spin, and was given Ga in place of Cr"], "other_endings": ["in the same DFT with LaCrO₃ ending in LaO₂, O at 0.3 Å, Cr₂ at 1.2 Å, LaO₃ at 2.2 Å (the cut goes through a plane of La₂O₅, and leaves it partly filled, with LaO₂), which ranks 0.01 J/m² behind: valence offset −1.32 eV, conduction offset −1.09 eV, dipole +1.05 eV and work of separation 2.05 J/m², with a bare ionisation energy of 5.76 eV for LaCrO₃ and Ga–O nearest across (its joined cell's furthest atom, of O, moved 0.74 Å; less sure, for states deep in a bare slab's gap)", "in the same DFT with LaCrO₃ ending in LaO₂, O at 0.4 Å, Cr₂ at 1.2 Å, LaO₃ at 2.2 Å (the cut goes through a plane of La₂O₅, and leaves it partly filled, with LaO₂), which ranks 0.50 J/m² behind: valence offset −1.09 eV, conduction offset −0.86 eV, dipole +1.23 eV and work of separation 1.63 J/m², with a bare ionisation energy of 5.80 eV for LaCrO₃ and Ga–O nearest across (its joined cell's furthest atom, of O, moved 1.90 Å; less sure, for states deep in a bare slab's gap, a rearranged joined cell and the start of a reaction or of mixing)", "another pair of endings ties with the first, in this ranking or in the potential's alone, so its values could have come first"], "bonding": "shortest distance across 1.87 Å (Ga–O, the film's atom first); contacts within 1.17 times their covalent radii and 0.7 Å of both atoms' shortest: Ga–O 5.7 per nm² at 1.87–1.92 Å, O–Cr 1.9 per nm² at 1.93 Å, O–La 5.7 per nm² at 2.44–2.82 Å", "magnetism": ["bulk LaCrO₃ is antiferromagnetic, with 2.7 µB on Cr, which came lowest from 4 collinear starts in VASP's r²SCAN before it was relaxed, by 28 meV for each magnetic atom; longer and non-collinear orders weren't tried, and the real crystal's may differ", "in our DFT code's spheres, which differ from VASP's, its magnetic atoms nearest the interface have 2.3 µB on Cr, against 2.1 to 2.2 µB on Cr at the bare face; inside the slab they have 2.3 µB on Cr", "LaCrO₃'s cells are counted as magnetic ones, and its slab's moments needn't cancel", "LaCrO₃'s edges leave out spin–orbit coupling", "with spins started as in the bulk, the joined cell has −6.0 µB, and its parts −6.0"], "moments_of_the_structures_atoms_bohr_magnetons": [-0.02, -0.02, -0.05, -0.03, -2.09, -2.16, 0.0, -0.01, -0.05, -0.02, -0.01, -0.01, -0.01, 0.03, 2.26, 2.27, 0.01, -0.0, -0.01, 0.0, -0.0, -0.02, -0.0, 0.01, -2.3, -2.29, 0.0, -0.0, -0.0, 0.0, 0.0, 0.0, 0.0, -0.0, 2.32, 2.32, 0.0, 0.0, -0.0, 0.0, -0.0, 0.0, -0.0, -0.0, -2.32, -2.32, -0.0, 0.0, 0.0, -0.0, -0.0, -0.0, -0.0, 0.0, 2.32, 2.32, 0.0, 0.0, -0.0, 0.0, -0.0, -0.0, -0.0, 0.0, -2.3, -2.29, 0.01, -0.0, -0.01, -0.0, 0.0, -0.01, -0.0, 0.0, 2.27, 2.27, 0.01, -0.0, -0.01, 0.0, -0.0, -0.01, -0.0, -0.01, -2.26, -2.26, -0.02, -0.01, -0.0, -0.01, -0.0, -0.0, -0.0, -0.0, -0.0, 0.0, 0.0, 0.0, -0.0, 0.0, -0.0, -0.0, 0.0, 0.0, -0.0, -0.0, -0.0, -0.0, -0.0, -0.0, 0.0, -0.0, 0.0, 0.0, -0.0, -0.0, -0.0, -0.0, -0.0, -0.0, 0.0, -0.0, -0.0, -0.0, -0.0, -0.0, -0.0, -0.0, -0.0, -0.0, -0.0, -0.0, -0.0, -0.0, -0.0, 0.0, -0.0, -0.0, -0.0, 0.02, -0.0, 0.0, -0.0, -0.0, 0.0, -0.0, 0.0, -0.0, -0.0, -0.0, 0.0, 0.0, -0.0, -0.0, -0.0, -0.0, 0.0, -0.0, -0.0, -0.0, -0.0, -0.0, -0.0, -0.0, -0.0, -0.0, 0.0, -0.0, 0.0, -0.0, -0.0, -0.0, -0.0, -0.0, 0.0, 0.0, 0.0, -0.0, -0.0, -0.0, 0.0, -0.0, -0.0, -0.0, -0.0, -0.0, -0.0, -0.0, -0.0, 0.0], "structure": {"cell_A": [[5.513, 0.0, 0.0], [0.0, 9.478, 0.0], [0.0, 0.0, 51.84]], "symbols": "O La O O Cr Cr O La O O O O La O Cr Cr O La O O O O La O Cr Cr O La O O O O La O Cr Cr O La O O O O La O Cr Cr O La O O O O La O Cr Cr O La O O O O La O Cr Cr O La O O O O La O Cr Cr O La O O O O La O Cr Cr O O La O O O Ga Ga O O Ga Ga O O O O Ga Ga O O Ga Ga O O O O Ga Ga O O Ga Ga O O O O Ga Ga O O Ga Ga O O O O Ga Ga O O Ga Ga O O O O Ga Ga O O Ga Ga O O O O Ga Ga O O Ga Ga O O O O Ga Ga O O Ga Ga O O O O Ga Ga O O Ga Ga O O O O Ga Ga O O Ga Ga O O", "substrate_atoms": 90, "positions_from_the_learned_potential_A": [[1.99, 3.79, 7.01], [2.89, 1.68, 6.88], [5.16, 1.88, 6.75], [1.85, 9.0, 6.83], [2.73, 7.96, 8.0], [0.34, 3.21, 7.81], [1.36, 2.03, 8.91], [0.16, 0.02, 8.84], [4.01, 6.8, 8.63], [0.27, 4.64, 9.03], [3.31, 9.47, 9.02], [1.34, 7.36, 9.11], [2.77, 4.7, 9.06], [4.04, 2.63, 9.1], [5.49, 6.31, 9.96], [2.79, 1.58, 10.15], [1.35, 0.51, 10.97], [2.74, 7.9, 11.19], [4.22, 5.3, 11.12], [2.37, 3.17, 11.21], [5.13, 7.87, 11.17], [1.46, 5.79, 11.26], [5.47, 3.14, 11.21], [4.09, 1.01, 11.47], [2.76, 4.73, 12.31], [0.0, 9.47, 12.31], [1.51, 8.52, 13.16], [0.03, 6.38, 13.34], [4.0, 3.63, 13.37], [0.38, 1.6, 13.39], [3.14, 6.29, 13.46], [1.25, 4.25, 13.49], [2.78, 1.51, 13.52], [4.27, 8.84, 13.7], [0.0, 3.15, 14.55], [2.76, 7.89, 14.55], [1.25, 6.94, 15.39], [2.73, 4.8, 15.57], [4.27, 2.05, 15.6], [2.37, 0.02, 15.63], [5.13, 4.71, 15.7], [1.51, 2.68, 15.72], [5.49, 9.41, 15.75], [4.0, 7.26, 15.94], [2.76, 1.58, 16.78], [0.0, 6.31, 16.78], [1.51, 5.37, 17.62], [0.03, 3.22, 17.81], [4.0, 0.47, 17.84], [0.38, 7.92, 17.86], [3.14, 3.13, 17.93], [1.25, 1.1, 17.96], [2.78, 7.83, 17.99], [4.27, 5.68, 18.17], [0.0, 9.47, 19.01], [2.76, 4.74, 19.01], [1.25, 3.79, 19.86], [2.73, 1.64, 20.04], [4.27, 8.37, 20.07], [2.37, 6.34, 20.1], [5.13, 1.55, 20.17], [1.51, 9.0, 20.19], [5.49, 6.25, 20.22], [4.0, 4.11, 20.4], [2.77, 7.9, 21.23], [5.47, 3.14, 21.27], [1.38, 2.12, 22.18], [0.06, 9.46, 22.33], [4.05, 6.83, 22.3], [0.33, 4.73, 22.4], [3.14, 9.46, 22.35], [1.31, 7.31, 22.38], [2.76, 4.73, 22.46], [4.11, 2.65, 22.57], [0.04, 6.31, 23.58], [2.76, 1.57, 23.43], [1.59, 0.38, 24.54], [2.87, 7.8, 24.46], [4.11, 5.37, 24.56], [2.29, 3.17, 24.61], [5.28, 8.02, 24.39], [1.51, 5.78, 24.71], [5.42, 3.27, 24.7], [4.28, 1.07, 24.57], [2.71, 4.75, 25.8], [5.45, 0.0, 25.61], [3.94, 3.55, 26.64], [0.44, 1.63, 26.57], [2.85, 1.45, 26.58], [3.95, 8.61, 26.55], [1.84, 4.62, 45.09], [4.59, 5.53, 45.09], [2.8, 6.13, 44.67], [0.04, 8.76, 44.68], [3.9, 7.7, 44.08], [1.15, 7.19, 44.08], [2.37, 8.58, 43.25], [5.13, 6.31, 43.25], [3.18, 5.51, 42.83], [0.42, 4.64, 42.83], [4.97, 7.0, 41.46], [2.21, 7.89, 41.46], [0.29, 8.65, 41.09], [3.05, 6.24, 41.09], [1.49, 5.34, 40.32], [4.24, 4.81, 40.32], [5.44, 6.25, 39.54], [2.69, 8.65, 39.54], [0.76, 7.91, 39.2], [3.52, 6.98, 39.2], [2.55, 4.61, 37.76], [5.31, 5.53, 37.76], [3.38, 6.27, 37.42], [0.62, 8.61, 37.42], [4.58, 7.71, 36.64], [1.82, 7.18, 36.64], [3.02, 8.61, 35.86], [0.27, 6.28, 35.86], [3.85, 5.54, 35.52], [1.1, 4.61, 35.52], [0.13, 6.98, 34.08], [2.89, 7.9, 34.08], [0.96, 8.64, 33.74], [3.71, 6.24, 33.74], [2.17, 5.34, 32.95], [4.94, 4.81, 32.93], [0.61, 6.25, 32.16], [3.34, 8.63, 32.21], [1.42, 7.9, 31.83], [4.21, 6.97, 31.8], [3.21, 4.64, 30.36], [0.59, 5.51, 30.37], [4.05, 6.32, 30.02], [1.32, 8.68, 30.04], [5.31, 7.77, 29.24], [2.51, 7.22, 29.18], [3.7, 8.55, 28.43], [0.9, 6.2, 28.53], [4.61, 5.69, 28.25], [1.94, 5.01, 27.51], [1.84, 9.36, 45.09], [4.59, 0.79, 45.09], [2.8, 1.39, 44.67], [0.04, 4.03, 44.68], [3.9, 2.96, 44.08], [1.15, 2.45, 44.08], [2.37, 3.84, 43.25], [5.13, 1.57, 43.25], [3.18, 0.78, 42.83], [0.42, 9.38, 42.83], [4.97, 2.26, 41.46], [2.21, 3.15, 41.46], [0.29, 3.91, 41.09], [3.05, 1.5, 41.09], [1.49, 0.6, 40.32], [4.24, 0.07, 40.32], [5.44, 1.51, 39.54], [2.69, 3.91, 39.54], [0.76, 3.17, 39.2], [3.52, 2.24, 39.2], [2.55, 9.35, 37.76], [5.31, 0.79, 37.76], [3.38, 1.54, 37.42], [0.62, 3.87, 37.42], [4.58, 2.97, 36.64], [1.82, 2.44, 36.64], [3.02, 3.88, 35.86], [0.27, 1.54, 35.86], [3.85, 0.8, 35.52], [1.1, 9.35, 35.52], [0.13, 2.24, 34.08], [2.89, 3.16, 34.08], [0.96, 3.91, 33.74], [3.71, 1.5, 33.74], [2.14, 0.6, 32.99], [4.9, 0.07, 32.97], [0.59, 1.48, 32.2], [3.36, 3.95, 32.18], [1.45, 3.13, 31.86], [4.16, 2.28, 31.82], [3.14, 9.35, 30.5], [0.45, 0.84, 30.44], [3.82, 1.57, 30.12], [1.28, 3.79, 30.13], [5.29, 3.06, 29.22], [2.44, 2.62, 29.08], [3.79, 4.05, 28.45], [0.56, 1.44, 28.51], [4.28, 0.86, 28.44], [1.72, 9.45, 28.19]], "relaxed_positions_A": [[1.99, 3.79, 7.01], [2.89, 1.68, 6.88], [5.16, 1.88, 6.75], [1.85, 9.0, 6.83], [2.73, 7.96, 8.0], [0.34, 3.21, 7.81], [1.36, 2.03, 8.91], [0.16, 0.02, 8.84], [4.01, 6.8, 8.63], [0.27, 4.64, 9.03], [3.31, 9.47, 9.02], [1.34, 7.36, 9.11], [2.77, 4.7, 9.06], [4.04, 2.63, 9.1], [5.49, 6.31, 9.96], [2.79, 1.58, 10.15], [1.35, 0.51, 10.97], [2.74, 7.9, 11.19], [4.22, 5.3, 11.12], [2.37, 3.17, 11.21], [5.13, 7.87, 11.17], [1.46, 5.79, 11.26], [5.47, 3.14, 11.21], [4.09, 1.01, 11.47], [2.76, 4.73, 12.31], [0.0, 9.47, 12.31], [1.51, 8.52, 13.16], [0.03, 6.38, 13.34], [4.0, 3.63, 13.37], [0.38, 1.6, 13.39], [3.14, 6.29, 13.46], [1.25, 4.25, 13.49], [2.78, 1.51, 13.52], [4.27, 8.84, 13.7], [0.0, 3.15, 14.55], [2.76, 7.89, 14.55], [1.25, 6.94, 15.39], [2.73, 4.8, 15.57], [4.27, 2.05, 15.6], [2.37, 0.02, 15.63], [5.13, 4.71, 15.7], [1.51, 2.68, 15.72], [5.49, 9.41, 15.75], [4.0, 7.26, 15.94], [2.76, 1.58, 16.78], [0.0, 6.31, 16.78], [1.51, 5.37, 17.62], [0.03, 3.22, 17.81], [4.0, 0.47, 17.84], [0.38, 7.92, 17.86], [3.14, 3.13, 17.93], [1.25, 1.1, 17.96], [2.78, 7.83, 17.99], [4.27, 5.68, 18.17], [0.0, 9.47, 19.01], [2.76, 4.74, 19.01], [1.25, 3.79, 19.86], [2.73, 1.64, 20.04], [4.27, 8.37, 20.07], [2.37, 6.34, 20.1], [5.13, 1.55, 20.17], [1.51, 9.0, 20.19], [5.49, 6.25, 20.22], [4.0, 4.11, 20.4], [2.77, 7.89, 21.22], [5.48, 3.15, 21.25], [1.41, 2.13, 22.18], [0.06, 9.49, 22.32], [4.03, 6.82, 22.29], [0.33, 4.72, 22.38], [3.15, 9.46, 22.36], [1.29, 7.32, 22.38], [2.74, 4.7, 22.43], [4.14, 2.62, 22.56], [0.01, 6.32, 23.52], [2.79, 1.56, 23.43], [1.58, 0.41, 24.54], [2.86, 7.77, 24.44], [4.08, 5.34, 24.52], [2.36, 3.2, 24.58], [5.26, 8.01, 24.4], [1.45, 5.77, 24.69], [5.44, 3.3, 24.69], [4.34, 1.06, 24.58], [2.69, 4.74, 25.77], [5.48, -0.01, 25.6], [3.93, 3.56, 26.65], [0.47, 1.72, 26.56], [2.84, 1.46, 26.55], [3.88, 8.64, 26.52], [1.82, 4.63, 45.07], [4.58, 5.54, 45.08], [2.79, 6.14, 44.66], [0.03, 8.78, 44.66], [3.89, 7.71, 44.07], [1.13, 7.2, 44.07], [2.36, 8.59, 43.24], [5.11, 6.32, 43.24], [3.17, 5.53, 42.82], [0.41, 4.65, 42.82], [4.96, 7.01, 41.44], [2.2, 7.9, 41.45], [0.28, 8.66, 41.08], [3.03, 6.25, 41.08], [1.47, 5.35, 40.3], [4.23, 4.82, 40.3], [5.43, 6.26, 39.52], [2.67, 8.66, 39.52], [0.75, 7.92, 39.18], [3.5, 6.99, 39.18], [2.54, 4.62, 37.74], [5.29, 5.54, 37.74], [3.37, 6.29, 37.41], [0.61, 8.62, 37.41], [4.57, 7.72, 36.62], [1.81, 7.19, 36.62], [3.01, 8.63, 35.84], [0.25, 6.29, 35.84], [3.84, 5.55, 35.5], [1.08, 4.62, 35.5], [0.12, 6.99, 34.06], [2.87, 7.91, 34.06], [0.95, 8.66, 33.72], [3.7, 6.25, 33.73], [2.15, 5.36, 32.94], [4.92, 4.82, 32.93], [0.59, 6.26, 32.14], [3.32, 8.64, 32.19], [1.4, 7.92, 31.82], [4.18, 6.99, 31.8], [3.19, 4.66, 30.36], [0.57, 5.52, 30.37], [4.01, 6.34, 30.0], [1.3, 8.71, 30.01], [5.28, 7.78, 29.24], [2.48, 7.24, 29.17], [3.67, 8.56, 28.38], [0.87, 6.21, 28.54], [4.58, 5.69, 28.24], [1.93, 5.05, 27.51], [1.82, 9.37, 45.07], [4.58, 0.8, 45.08], [2.79, 1.4, 44.66], [0.03, 4.04, 44.66], [3.89, 2.97, 44.07], [1.13, 2.46, 44.07], [2.36, 3.85, 43.24], [5.11, 1.58, 43.24], [3.17, 0.79, 42.82], [0.41, 9.39, 42.82], [4.96, 2.27, 41.44], [2.2, 3.17, 41.45], [0.28, 3.92, 41.08], [3.03, 1.51, 41.08], [1.47, 0.61, 40.3], [4.23, 0.08, 40.3], [5.43, 1.52, 39.52], [2.67, 3.92, 39.52], [0.75, 3.18, 39.18], [3.5, 2.26, 39.18], [2.54, 9.36, 37.74], [5.29, 0.81, 37.74], [3.37, 1.55, 37.41], [0.61, 3.88, 37.41], [4.57, 2.98, 36.62], [1.81, 2.45, 36.62], [3.01, 3.89, 35.84], [0.25, 1.55, 35.84], [3.84, 0.81, 35.5], [1.08, 9.36, 35.5], [0.12, 2.25, 34.06], [2.87, 3.18, 34.06], [0.95, 3.92, 33.72], [3.7, 1.51, 33.73], [2.12, 0.62, 32.99], [4.88, 0.08, 32.96], [0.58, 1.49, 32.18], [3.35, 3.96, 32.16], [1.43, 3.15, 31.86], [4.14, 2.29, 31.82], [3.11, 9.38, 30.49], [0.42, 0.86, 30.43], [3.83, 1.58, 30.11], [1.27, 3.8, 30.12], [5.26, 3.07, 29.24], [2.42, 2.62, 29.08], [3.77, 4.05, 28.45], [0.54, 1.48, 28.47], [4.27, 0.85, 28.43], [1.67, 9.45, 28.17]], "largest_force_eV_per_A": 0.045}, "notes_on_the_results": {"warnings": ["Alone, the slab of LaCrO₃ has states deep in its gap, as a face that isn't fully reconstructed does. Its bare levels, the dipole and the work may therefore be far from a real surface's, and so may the line-up where the crystals hardly bond."]}, "run_times": ["structure search with the learned potential PET-MAD and D3 (190 atoms): 631 s on 16 vCPUs (AMD EPYC).", "r²SCAN+rVV10 potentials and edges of a bulk crystal in our DFT code, 2 runs (10 to 20 atoms): 5 to 41 s each on 16 vCPUs (AMD EPYC, Intel Xeon).", "HSE06 band edges of a bulk crystal in our DFT code, 2 runs (10 to 20 atoms): 7 to 23 s each on 16 vCPUs (AMD EPYC).", "r²SCAN+rVV10 relaxation of a slab in our DFT code, 8 runs (90 to 190 atoms): 160 to 3,888 s each on 16 vCPUs (AMD EPYC, Intel Xeon).", "r²SCAN+rVV10 single point of a slab in our DFT code, 7 runs (90 to 190 atoms): 53 to 1,210 s each on 16 vCPUs (Intel Xeon)."]}